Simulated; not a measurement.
{"material": "Cm ScAl₃N₄(010) [wurtzite (11-20)] on C2/c BiO₂(100)", "family": "junctions of semiconductors and insulators", "design": {"substrate": "BiO2", "film": "ScAl3N4", "fit": 1}, "method": "One abrupt interface between two stoichiometric slabs in vacuum, at 0 K, with the film strained to the substrate. Indices are on the axes of each space group's standard setting. Each crystal was relaxed beforehand in r²SCAN+rVV10 in VASP. The learned potential PET-MAD ranked its faces and endings, and with D3 chose the arrangement, and but for magnetic metals and some other magnets set the film's thinning and inner displacements and each slab's far face, which DFT holds as they are. r²SCAN+rVV10 in our DFT code (PAW, 480 eV, dipole correction) relaxed up to 6 Å on each side of the interface, and the same atoms of each slab alone, for up to three pairs of endings. The values are those of the pair with the highest work of separation less the cost of its two cuts, which is the potential's less what the bare slabs gain in DFT. Band edges are those of the unstrained bulk crystals in HSE06, plus any spin–orbit shift from r²SCAN in VASP, lined up by the atoms' potentials in each slab's middle, and followed to the interface along any field there.", "check_against_measurements": {"summary": "The valence offsets were compared with published measurements on 103 pairs, whatever face was measured, and the conduction offsets on 40, many of them derived from measured gaps. They were 0.91 and 0.93 eV off (root mean square). Half of the valence offsets were within 0.38 eV, but 19 missed by over 1 eV, and the worst by 3.9 eV. Sorted afterwards, those with a face that is said to be made neutral by a partly filled plane, or with a warning of a field, did no better than predicting no change, and those with a gap of over 6 eV were about 1.2 eV off. The work and the dipole are unchecked. About a fifth of the library was added after this comparison: most of its magnets, ordered alloys and semimetals, every crystal of over 24 atoms, and those with Pr, Nd or a noble gas.", "properties": {"valence offset": {"bar": "missed, with a mean error in a change of 0.92 eV, against a bar of 0.35 and 1.76 for predicting no change", "least_change_taken_as_resolved": "0.95 eV"}, "conduction offset": {"bar": "missed, with a mean error in a change of 0.70 eV, against a bar of 0.35 and 1.42 for predicting no change", "least_change_taken_as_resolved": "0.95 eV"}}}, "known_limit": "Our DFT code often warns that a k-mesh, which is shifted off Γ, lacks the crystal's symmetry. For 107 bulk crystals with that warning, the HSE06 gaps were within 0.1 eV of VASP's. Its effect on the slabs is untested.", "warnings": ["ScAl₃N₄ is a small ordered cell, which stands for a crystal whose mixed atoms are usually disordered. Its gap and band edges may differ from a random one's by a few tenths of an eV.", "Nothing tests how far the two crystals would react in time, or whether this interface could be grown. Other faces, endings or oxygen contents can give very different values."], "caution": "Some of these results are doubtful; see the notes after them.", "substrate": {"formula": "BiO2", "space_group": "C2/c", "lattice_lengths_A": [12.357, 5.165, 5.562], "face": "(100)", "cells_in_the_ending": 1, "outer_planes_before_relaxing": "Bi, O₂ at 1.1 Å, O₂ at 2.1 Å, Bi₂ at 2.9 Å (the cut goes through a plane of Bi₂, and leaves it partly filled, with Bi)", "on_the_relaxed_bare_face": "each element's outermost atom lies at a depth of 0.0 Å for Bi and 0.5 Å for O", "hse06_gap_eV": 2.31, "r2scan_rvv10_gap_without_spin_orbit_coupling_eV": 1.63, "spin_orbit_coupling_included": true, "bare_ionisation_energy_eV": 6.28, "bare_electron_affinity_eV": 3.97}, "film": {"formula": "ScAl3N4", "space_group": "Cm", "lattice_lengths_A": [11.554, 3.202, 5.592], "face": "(010)", "cells_in_the_ending": 1, "outer_planes_before_relaxing": "ScAl₃N₄, ScAl₃N₄ at 1.6 Å", "on_the_relaxed_bare_face": "each element's outermost atom lies at a depth of 0.0 Å for Sc, 0.1 Å for N and 0.5 Å for Al", "note": "The lattice lengths are the unstrained crystal's, and the bare levels the strained film's.", "hse06_gap_eV": 5.04, "r2scan_rvv10_gap_without_spin_orbit_coupling_eV": 4.23, "spin_orbit_coupling_included": false, "bare_ionisation_energy_eV": 6.02, "bare_electron_affinity_eV": 0.98}, "fit": "1 cell of ScAl₃N₄(010) on 2 of BiO₂(100), with [001] along [001], in 57.5 Å² and 192 atoms; the film is strained by +2.2% and −0.5% in the plane and −0.4% along its normal", "values": {"valence_offset_eV": 0.4, "conduction_offset_eV": 3.13, "work_of_separation_J_per_m2": 1.92, "shortest_distance_across_A": 1.74, "interface_dipole_eV": 0.14, "alignment": "staggered (type II), with the lower conduction edge in BiO₂ and the higher valence edge in ScAl₃N₄"}, "standard_errors": {}, "definitions": {"valence_offset_eV": "The film's valence edge less the substrate's.", "conduction_offset_eV": "The film's conduction edge less the substrate's.", "work_of_separation_J_per_m2": "The energy to part the interface into two relaxed slabs, with the film still strained.", "shortest_distance_across_A": "The shortest distance between an atom of the substrate and one of the film.", "interface_dipole_eV": "How far joining raises the film's levels against the substrate's, from where a common vacuum level puts them."}, "search": ["the learned potential PET-MAD, with D3's dispersion, relaxed 32 placings, and has a work of separation of 1.84 J/m² for this one", "BiO₂ ends, before relaxing and in one cell of its face, in Bi, O₂ at 1.1 Å, O₂ at 2.1 Å, Bi₂ at 2.9 Å (the cut goes through a plane of Bi₂, and leaves it partly filled, with Bi)", "ScAl₃N₄ ends, before relaxing and in one cell of its face, in ScAl₃N₄, ScAl₃N₄ at 1.6 Å", "ScAl₃N₄'s indices are on its ordered cell's axes, and its (010) is the (11-20) face of its parent wurtzite"], "other_endings": [], "bonding": "shortest distance across 1.74 Å (Al–O, the film's atom first); contacts within 1.17 times their covalent radii and 0.7 Å of both atoms' shortest: Al–O 5.2 per nm² at 1.74–1.80 Å, Sc–O 5.2 per nm² at 2.16–2.65 Å, N–Bi 3.5 per nm² at 2.20–2.41 Å", "structure": {"cell_A": [[0.0, 5.562, 0.0], [-10.33, 0.0, 0.0], [0.0, 0.0, 56.0]], "symbols": "Bi O O O O Bi Bi O O O O Bi Bi O O O O Bi Bi O O O O Bi Bi O O O O Bi Bi O O O O Bi Bi O O O O Bi Bi O O O O Bi Bi O O O O Bi Bi O O O O Bi Bi O O O O Bi Bi O O O O Bi Bi O O O O Bi Bi O O O O Bi Bi O O O O Bi Bi O O O O Bi Sc Al Al Al N N N N Sc Al Al Al N N N N Sc Al Al Al N N N N Sc Al Al Al N N N N Sc Al Al Al N N N N Sc Al Al Al N N N N Sc Al Al Al N N N N Sc Al Al Al N N N N Sc Al Al Al N N N N Sc Al Al Al N N N N Sc Al Al Al N N N N Sc Al Al Al N N N N", "substrate_atoms": 96, "positions_from_the_learned_potential_A": [[-1.47, 1.94, 7.16], [-0.53, 3.8, 7.63], [-4.76, 1.13, 7.69], [-2.16, 0.51, 8.78], [-2.81, 3.05, 8.66], [-1.23, 4.29, 9.49], [-3.93, 1.48, 9.54], [-0.32, 2.61, 10.42], [-4.78, 5.33, 10.38], [-2.14, 4.74, 11.3], [-3.04, 1.96, 11.35], [-3.8, 3.85, 12.43], [-1.36, 1.07, 12.43], [-3.02, 0.16, 13.53], [-2.14, 2.94, 13.53], [-4.83, 2.33, 14.5], [-0.33, 5.12, 14.5], [-3.87, 0.66, 15.36], [-1.29, 3.44, 15.36], [-2.92, 4.54, 16.22], [-2.25, 1.76, 16.22], [-4.73, 1.15, 17.19], [-0.44, 3.93, 17.19], [-1.22, 0.25, 18.29], [-3.95, 3.03, 18.29], [-0.44, 2.13, 19.39], [-4.73, 4.91, 19.39], [-2.25, 4.3, 20.36], [-2.92, 1.52, 20.36], [-1.29, 2.62, 21.22], [-3.87, 5.4, 21.22], [-0.33, 0.94, 22.08], [-4.83, 3.72, 22.08], [-2.14, 3.11, 23.05], [-3.02, 0.33, 23.05], [-3.8, 2.21, 24.15], [-1.36, 4.99, 24.15], [-2.97, 4.07, 25.33], [-2.07, 1.37, 25.21], [-4.5, 1.03, 26.5], [-0.42, 3.63, 26.34], [-3.68, 4.77, 27.17], [-1.37, 1.92, 27.1], [-2.94, 2.96, 28.17], [-1.97, 0.11, 27.89], [-4.07, 5.35, 29.61], [-0.47, 2.24, 29.04], [-4.76, 1.78, 29.45], [-6.63, 1.94, 7.16], [-5.7, 3.8, 7.63], [-9.93, 1.13, 7.69], [-7.32, 0.51, 8.78], [-7.97, 3.05, 8.66], [-6.4, 4.29, 9.49], [-9.1, 1.48, 9.54], [-5.49, 2.61, 10.42], [-9.95, 5.33, 10.38], [-7.3, 4.74, 11.3], [-8.21, 1.96, 11.35], [-8.97, 3.85, 12.43], [-6.53, 1.07, 12.43], [-8.19, 0.16, 13.53], [-7.31, 2.94, 13.53], [-10.0, 2.33, 14.5], [-5.5, 5.12, 14.5], [-9.04, 0.66, 15.36], [-6.46, 3.44, 15.36], [-8.08, 4.54, 16.22], [-7.41, 1.76, 16.22], [-9.89, 1.15, 17.19], [-5.6, 3.93, 17.19], [-6.38, 0.25, 18.29], [-9.11, 3.03, 18.29], [-5.6, 2.13, 19.39], [-9.89, 4.91, 19.39], [-7.41, 4.3, 20.36], [-8.08, 1.52, 20.36], [-6.46, 2.62, 21.22], [-9.04, 5.4, 21.22], [-5.5, 0.94, 22.08], [-10.0, 3.72, 22.08], [-7.31, 3.11, 23.05], [-8.19, 0.33, 23.05], [-8.97, 2.21, 24.15], [-6.53, 4.99, 24.15], [-8.1, 4.03, 25.43], [-7.24, 1.32, 25.12], [-9.95, 0.91, 26.38], [-5.49, 4.01, 26.54], [-9.13, 4.7, 27.16], [-6.45, 2.05, 26.89], [-8.2, 3.09, 28.13], [-7.71, 0.45, 27.96], [-9.56, 5.25, 29.67], [-6.84, 1.44, 30.34], [-8.82, 1.6, 29.46], [-6.99, 5.53, 48.84], [-4.63, 1.71, 48.26], [-1.99, 0.26, 48.38], [-9.71, 1.65, 48.33], [-6.4, 1.87, 48.55], [-3.8, 0.11, 48.46], [-1.13, 1.79, 48.74], [-8.93, 0.05, 48.46], [-1.85, 2.85, 47.17], [-9.64, 4.68, 47.03], [-7.06, 2.81, 47.08], [-4.47, 4.65, 47.02], [-1.23, 4.81, 47.03], [-9.04, 2.83, 47.01], [-6.35, 4.55, 47.16], [-3.94, 2.83, 46.97], [-7.05, 0.02, 45.51], [-4.55, 1.92, 45.39], [-1.89, 0.09, 45.43], [-9.64, 1.88, 45.4], [-6.47, 2.01, 45.44], [-3.89, 0.07, 45.42], [-1.2, 1.83, 45.5], [-9.14, 0.04, 45.41], [-1.9, 2.83, 43.85], [-9.72, 4.71, 43.85], [-7.07, 2.87, 43.85], [-4.47, 4.68, 43.85], [-1.31, 4.8, 43.85], [-9.06, 2.86, 43.85], [-6.35, 4.59, 43.85], [-3.99, 2.83, 43.85], [-7.06, 0.04, 42.26], [-4.56, 1.93, 42.26], [-1.9, 0.09, 42.26], [-9.64, 1.9, 42.26], [-6.48, 2.02, 42.26], [-3.89, 0.08, 42.26], [-1.18, 1.81, 42.26], [-9.16, 0.05, 42.26], [-1.9, 2.83, 40.67], [-9.72, 4.71, 40.67], [-7.07, 2.87, 40.67], [-4.47, 4.68, 40.66], [-1.31, 4.8, 40.67], [-9.06, 2.86, 40.66], [-6.35, 4.59, 40.67], [-3.99, 2.83, 40.67], [-7.06, 0.04, 39.07], [-4.56, 1.93, 39.07], [-1.9, 0.09, 39.07], [-9.64, 1.9, 39.07], [-6.48, 2.02, 39.07], [-3.89, 0.08, 39.07], [-1.18, 1.81, 39.07], [-9.16, 0.05, 39.07], [-1.9, 2.83, 37.48], [-9.72, 4.71, 37.48], [-7.07, 2.87, 37.48], [-4.47, 4.68, 37.48], [-1.31, 4.8, 37.48], [-9.06, 2.86, 37.48], [-6.35, 4.59, 37.48], [-3.99, 2.83, 37.48], [-7.05, 0.05, 35.84], [-4.53, 1.91, 35.9], [-1.91, 0.08, 35.88], [-9.67, 1.88, 35.9], [-6.44, 2.01, 35.95], [-3.9, 0.06, 35.89], [-1.22, 1.82, 35.84], [-9.14, 0.04, 35.91], [-1.83, 2.8, 34.11], [-9.69, 4.66, 34.33], [-7.06, 2.84, 34.38], [-4.49, 4.62, 34.31], [-1.27, 4.77, 34.37], [-9.07, 2.8, 34.32], [-6.37, 4.57, 34.25], [-3.91, 2.79, 34.34], [-6.99, 5.56, 32.49], [-4.48, 1.81, 32.82], [-1.91, 5.5, 32.73], [-9.66, 1.75, 32.77], [-6.36, 1.91, 32.95], [-3.86, 5.54, 32.74], [-1.17, 1.63, 32.52], [-9.1, 5.51, 32.72], [-1.75, 2.6, 30.73], [-9.83, 4.51, 31.26], [-7.03, 2.8, 31.48], [-4.4, 4.5, 31.18], [-1.31, 4.34, 31.47], [-8.95, 2.78, 31.33], [-6.21, 4.32, 31.14], [-3.84, 2.65, 31.22]], "relaxed_positions_A": [[-1.47, 1.94, 7.16], [-0.53, 3.8, 7.63], [-4.76, 1.13, 7.69], [-2.16, 0.51, 8.78], [-2.81, 3.05, 8.66], [-1.23, 4.29, 9.49], [-3.93, 1.48, 9.54], [-0.32, 2.61, 10.42], [-4.78, 5.33, 10.38], [-2.14, 4.74, 11.3], [-3.04, 1.96, 11.35], [-3.8, 3.85, 12.43], [-1.36, 1.07, 12.43], [-3.02, 0.16, 13.53], [-2.14, 2.94, 13.53], [-4.83, 2.33, 14.5], [-0.33, 5.12, 14.5], [-3.87, 0.66, 15.36], [-1.29, 3.44, 15.36], [-2.92, 4.54, 16.22], [-2.25, 1.76, 16.22], [-4.73, 1.15, 17.19], [-0.44, 3.93, 17.19], [-1.22, 0.25, 18.29], [-3.95, 3.03, 18.29], [-0.44, 2.13, 19.39], [-4.73, 4.91, 19.39], [-2.25, 4.3, 20.36], [-2.92, 1.52, 20.36], [-1.29, 2.62, 21.22], [-3.87, 5.4, 21.22], [-0.33, 0.94, 22.08], [-4.83, 3.72, 22.08], [-2.14, 3.11, 23.05], [-3.02, 0.33, 23.05], [-3.8, 2.21, 24.15], [-1.36, 4.99, 24.15], [-2.85, 3.95, 25.31], [-2.58, 1.09, 25.61], [-5.22, 1.18, 27.43], [-0.3, 3.4, 25.96], [-3.49, 4.84, 27.15], [-1.17, 1.89, 27.01], [-2.64, 2.86, 28.23], [-1.3, 0.03, 27.86], [-3.53, 5.83, 29.8], [-0.1, 2.64, 28.92], [-4.49, 2.04, 29.36], [-6.63, 1.94, 7.16], [-5.7, 3.8, 7.63], [-9.93, 1.13, 7.69], [-7.32, 0.51, 8.78], [-7.97, 3.05, 8.66], [-6.4, 4.29, 9.49], [-9.1, 1.48, 9.54], [-5.49, 2.61, 10.42], [-9.95, 5.33, 10.38], [-7.3, 4.74, 11.3], [-8.21, 1.96, 11.35], [-8.97, 3.85, 12.43], [-6.53, 1.07, 12.43], [-8.19, 0.16, 13.53], [-7.31, 2.94, 13.53], [-10.0, 2.33, 14.5], [-5.5, 5.12, 14.5], [-9.04, 0.66, 15.36], [-6.46, 3.44, 15.36], [-8.08, 4.54, 16.22], [-7.41, 1.76, 16.22], [-9.89, 1.15, 17.19], [-5.6, 3.93, 17.19], [-6.38, 0.25, 18.29], [-9.11, 3.03, 18.29], [-5.6, 2.13, 19.39], [-9.89, 4.91, 19.39], [-7.41, 4.3, 20.36], [-8.08, 1.52, 20.36], [-6.46, 2.62, 21.22], [-9.04, 5.4, 21.22], [-5.5, 0.94, 22.08], [-10.0, 3.72, 22.08], [-7.31, 3.11, 23.05], [-8.19, 0.33, 23.05], [-8.97, 2.21, 24.15], [-6.53, 4.99, 24.15], [-7.96, 3.92, 25.57], [-7.16, 1.34, 25.12], [-10.12, 0.72, 25.76], [-5.26, 3.75, 26.04], [-9.43, 4.84, 27.28], [-6.69, 2.5, 26.76], [-7.29, 3.51, 28.49], [-8.23, 1.25, 27.57], [-9.13, 5.67, 29.85], [-6.54, 1.55, 30.42], [-8.49, 2.01, 29.48], [-6.62, 5.85, 48.86], [-4.26, 2.03, 48.29], [-1.62, 0.58, 48.41], [-9.34, 1.97, 48.36], [-6.03, 2.19, 48.58], [-3.43, 0.43, 48.49], [-0.76, 2.11, 48.76], [-8.56, 0.36, 48.48], [-1.48, 3.17, 47.2], [-9.27, 5.0, 47.05], [-6.69, 3.12, 47.11], [-4.1, 4.97, 47.05], [-0.86, 5.13, 47.06], [-8.67, 3.15, 47.04], [-5.98, 4.87, 47.18], [-3.57, 3.15, 47.0], [-6.68, 0.34, 45.53], [-4.18, 2.23, 45.42], [-1.52, 0.41, 45.46], [-9.27, 2.2, 45.43], [-6.1, 2.33, 45.46], [-3.52, 0.38, 45.45], [-0.83, 2.15, 45.52], [-8.77, 0.35, 45.43], [-1.53, 3.14, 43.88], [-9.35, 5.03, 43.88], [-6.7, 3.19, 43.88], [-4.1, 5.0, 43.88], [-0.94, 5.12, 43.88], [-8.68, 3.18, 43.88], [-5.98, 4.91, 43.88], [-3.62, 3.14, 43.88], [-6.69, 0.36, 42.29], [-4.19, 2.25, 42.29], [-1.53, 0.41, 42.29], [-9.27, 2.22, 42.29], [-6.11, 2.34, 42.29], [-3.52, 0.4, 42.29], [-0.81, 2.13, 42.29], [-8.79, 0.36, 42.29], [-1.53, 3.14, 40.69], [-9.35, 5.03, 40.69], [-6.7, 3.19, 40.69], [-4.1, 5.0, 40.69], [-0.94, 5.12, 40.69], [-8.68, 3.18, 40.69], [-5.98, 4.91, 40.69], [-3.62, 3.14, 40.69], [-6.69, 0.36, 39.1], [-4.19, 2.25, 39.1], [-1.53, 0.41, 39.1], [-9.27, 2.22, 39.1], [-6.11, 2.34, 39.1], [-3.52, 0.4, 39.1], [-0.81, 2.13, 39.1], [-8.79, 0.36, 39.1], [-1.53, 3.14, 37.51], [-9.35, 5.03, 37.5], [-6.7, 3.19, 37.51], [-4.1, 5.0, 37.5], [-0.94, 5.12, 37.51], [-8.68, 3.18, 37.5], [-5.98, 4.91, 37.51], [-3.62, 3.14, 37.5], [-6.66, 0.36, 35.86], [-4.15, 2.23, 35.93], [-1.56, 0.4, 35.92], [-9.29, 2.2, 35.94], [-6.07, 2.33, 35.96], [-3.53, 0.38, 35.92], [-0.85, 2.14, 35.84], [-8.76, 0.36, 35.94], [-1.44, 3.11, 34.12], [-9.31, 5.0, 34.38], [-6.69, 3.15, 34.4], [-4.1, 4.94, 34.35], [-0.9, 5.09, 34.39], [-8.71, 3.12, 34.34], [-6.0, 4.88, 34.25], [-3.51, 3.12, 34.37], [-6.6, 5.86, 32.5], [-4.09, 2.16, 32.84], [-1.55, 5.83, 32.76], [-9.27, 2.09, 32.78], [-5.98, 2.21, 32.97], [-3.48, 5.88, 32.8], [-0.79, 1.95, 32.42], [-8.7, 5.85, 32.8], [-1.44, 2.9, 30.6], [-9.41, 4.86, 31.36], [-6.64, 3.02, 31.45], [-3.93, 4.87, 31.23], [-0.91, 4.6, 31.55], [-8.54, 3.14, 31.36], [-5.74, 4.53, 31.16], [-3.43, 3.03, 31.28]], "largest_force_eV_per_A": 0.037}, "notes_on_the_results": {"warnings": ["BiO₂'s bare levels, and so the dipole, are those of its partly filled plane, and may be far from a real surface's. So may the line-up, where the crystals hardly bond.", "The joined cell has next to no gap in r²SCAN, so the offsets depend on how the states there are filled.", "The joined cell has rearranged, moving an atom of O in BiO₂ by 1.9 Å, and another search could end elsewhere.", "The crystals have begun to react or mix, and the values include that. These atoms have lost at least half of their shortest bonds to their own crystal, and are bonded to the other: 2 O of BiO₂ (from Bi to Al)."]}, "run_times": ["structure search with the learned potential PET-MAD and D3 (192 atoms): 666 s on 16 vCPUs (AMD EPYC).", "r²SCAN+rVV10 potentials and edges of a bulk crystal in our DFT code, 2 runs (8 to 12 atoms): 4 to 20 s each on 16 vCPUs (AMD EPYC).", "HSE06 band edges of a bulk crystal in our DFT code, 2 runs (8 to 12 atoms): 8 to 13 s each on 16 vCPUs (AMD EPYC).", "r²SCAN+rVV10 relaxation of a slab in our DFT code, 4 runs (96 to 192 atoms): 46 to 1,893 s each on 16 vCPUs (AMD EPYC).", "r²SCAN+rVV10 single point of a slab in our DFT code, 3 runs (96 to 192 atoms): 17 to 163 s each on 16 vCPUs (AMD EPYC, Intel Xeon)."]}